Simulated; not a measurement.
{"reaction": "Rh(C2H4)(acac) + Cl2 → Rh(C2H4)(acac)Cl2", "what": "Oxidative addition in the gas: the metal inserts into the Cl–Cl bond of Cl2.", "abbreviations": {"acac": "acetylacetonate, C5H7O2"}, "about": "One reaction of two uncharged molecules in the gas. The first is a precursor for atomic layer or chemical vapour deposition, a fragment of one or the product of its earlier exchanges, and the other a co-reactant, etchant, by-product or radical that it may meet. Such reactions run where doses overlap, and are only analogues of those on a surface. The reaction was listed by rule, so the same pair may react faster in another way, and its molecules may never have been made. Each is taken as a monomer, though some, such as BH3 and many of Al's, dimerise. Formulas show which atoms are joined, and no multiple bonds.", "method": {"program": "PySCF 2.15.1, in Gaussian basis sets with density fitting. Elements beyond Kr have scalar-relativistic core potentials, and lighter ones no relativity.", "search": "The learned potential OrbMol-v2 searched each molecule's shapes, conformers and spins. It sought the path from random guesses with the bonds half made, and by drawing the free molecules together, and followed each saddle down on both sides. Isomers of one complex are taken to interconvert freely.", "structures": "The lowest few forms of each molecule and the lowest path's saddles were relaxed in ωB97X-D3(BJ), in def2-TZVP with def2-SVP on C and H. So were that path's intermediates, and the reactants' complex and the deepest one where the potential binds them by over 34 kJ/mol, in one whole spin. That functional also gave the harmonic vibrations (by finite differences), the dipoles, the Mayer bond orders and the Hirshfeld charges, whose free atoms are spherical, spin-restricted Hartree–Fock ones.", "energies": "Single points on those structures in def2-TZVPD, with no counterpoise correction. ωB97M-V is the main method, and each molecule has the spin that is lowest in it. Open shells are unrestricted, and so is a singlet saddle, pair's complex or molecule with a partly filled d shell, where ωB97X-D3(BJ) finds that lower. Those states were tested for stability only in that functional, from which the others start. The d⁰ molecules of Cr, Ru and Os were tested too, unless a doubt says otherwise, but are taken as open shells only where all four functionals prefer that by 8 kJ/mol or more, since exact exchange favours it. Other singlet molecules are restricted and untested. r²SCAN has no exact exchange, and usually puts barriers too low. Spin–orbit coupling is left out, but for the levels of free O, OH and halogen atoms, which are from separate first-order PBE0 runs in our DFT code.", "thermal_terms": "Ideal gases at 1 bar, of rigid rotors with unscaled harmonic vibrations, each in one conformer. The entropy of modes under about 100 cm⁻¹ is damped by Grimme's formula. All the methods share these terms."}, "known_errors": ["Against measurements on small molecules, ωB97M-V missed three of our five marks. Its reaction enthalpies are off by 7 kJ/mol on average (8%) in 27 cases with no transition metal, which passed, and by 20 (24%) in 14 with one, which missed. Its 16 rates of abstraction are off threefold on average, which passed. Its 12 other rates are off twentyfold, and their changes between like cases by 106%, which missed. The worst are its only two of transition metals: Ti(NMe2)4 with NH3 is ten million times too slow, for no known reason, and Fe(CO)4 with H2, which changes spin, 20,000 times too fast. Its 20 activation energies are off by 7 kJ/mol (42%), which missed. In that order CCSD(T), which lacks that Ti case, is off by 6%, 16%, elevenfold, eightfold and 21%. Four more cases have no calculated rate. Nearly all the rates are of silanes and germanes, and none is of Mo, W, Ru, Rh or Ir, nor of an exchange between centres, a silylation, an addition to an oxo or a transfer of O.", "In 47 random cases with a rate, most of them small, a separate search from other random starts gave one over ten times higher in 1 (2%), by 300,000 times, and over ten times lower in 2.", "DFT refines only the potential's lowest saddle for a stage, unless that fails. "], "molecules": {"Rh(C2H4)(acac)": {"spin": "singlet", "other_spins_over_it_kJ_mol": {"triplet": {"ωB97M-V": 33.1, "PW6B95-D3(BJ)": 39.2, "PBE0-D3(BJ)": 32.6, "r²SCAN-D4": 37.9}}, "charges_e": ["Rh +0.33"], "dipole_D": 1.58, "symmetry_number": 1}, "Cl2": {"spin": "singlet", "reacting_bonds": ["Cl–Cl 1.98 Å, order 1.10"], "charges_e": ["Cl -0.00"], "dipole_D": 0.0, "symmetry_number": 2}, "Rh(C2H4)(acac)Cl2": {"spin": "singlet", "reacting_bonds": ["Rh–Cl 2.27 Å, order 0.99", "Rh–Cl 2.26 Å, order 0.99"], "charges_e": ["Rh +0.52"], "dipole_D": 8.17, "symmetry_number": 1}}, "the_parted_bond_in_the_product": "Cl–Cl 3.24 Å, order 0.00", "reaction_enthalpy_at_298_K_kJ_mol": {"ωB97M-V": -244.5, "PW6B95-D3(BJ)": -248.7, "PBE0-D3(BJ)": -255.8, "r²SCAN-D4": -300.3, "range": "55.8 kJ/mol, 21% of their mean size", "signs": "agree"}, "of_which_zero_point_kJ_mol": 9.1, "reaction_entropy_at_298_K_J_mol_K": -161.3, "ωB97M-V_reaction_free_energy_at_1_bar_kJ_mol": {"100 °C": -184.1, "200 °C": -167.9, "300 °C": -151.8, "400 °C": -135.8}, "paths": [{"whole_spin": "singlet", "tries": 208, "path": "The lowest found, which DFT didn't confirm whole, so it has no rate. A lower one may exist.", "stages": [{"no_saddle_in_DFT": "The potential has one between the reactants' complex and the product. DFT converged one from it, but its descents didn't reach those minima.", "electronic_energy_of_the_potentials_saddle_over_the_free_reactants_kJ_mol": {"ωB97M-V": -98.5, "PW6B95-D3(BJ)": -110.4, "PBE0-D3(BJ)": -115.1, "r²SCAN-D4": -142.6, "range": "44.1 kJ/mol, 38% of their mean size", "signs": "agree"}}], "lowest_complexes_found": [{"what": "the reactants' complex", "enthalpy_over_the_free_reactants_at_298_K_kJ_mol": {"ωB97M-V": -88.3, "PW6B95-D3(BJ)": -102.3, "PBE0-D3(BJ)": -111.8, "r²SCAN-D4": -145.1, "range": "56.8 kJ/mol, 51% of their mean size", "signs": "agree"}, "entropy_at_298_K_J_mol_K": -147.7, "parting": ["Cl–Cl 2.05 Å, order 0.91"], "forming": ["Rh–Cl 3.58 Å, order 0.16", "Rh–Cl 2.23 Å, order 0.72"], "charge_on_the_first_reactants_atoms_e": -0.05}]}], "run_times": ["search over shapes, conformers and spins, with the learned potential OrbMol-v2, 3 runs (2 to 23 atoms): 12 to 155 s each on 4 vCPUs (AMD EPYC).", "ωB97X-D3(BJ) relaxations and vibrations, and single points in four functionals, in PySCF (21 atoms): 4,312 s on 8 vCPUs (AMD EPYC).", "ωB97X-D3(BJ) relaxations and vibrations, and single points in four functionals, in PySCF (2 atoms): 15 s on 4 vCPUs (Intel Xeon).", "ωB97X-D3(BJ) relaxations and vibrations, and single points in four functionals, in PySCF (23 atoms): 9,842 s on 16 vCPUs (Intel Xeon).", "search for a reaction's path, with the learned potential OrbMol-v2, 2 runs (23 atoms): 818 to 1,348 s each on 16 vCPUs (AMD EPYC).", "ωB97X-D3(BJ) saddle search and vibrations, and single points in four functionals, in PySCF (23 atoms): 42,011 s on 16 vCPUs (AMD EPYC).", "ωB97X-D3(BJ) relaxation of a complex, its vibrations, and single points in four functionals, in PySCF (23 atoms): 3,186 s on 16 vCPUs (AMD EPYC)."]}